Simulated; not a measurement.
{"series": "Selective deposition: Hf(OiPr)₄ [tetraisopropoxohafnium] on a layer of AcOH [acetic acid] on each surface", "what_changes": "the surface", "about": "These values are gathered from the members' own records, and the series may have further members that aren't given here. A pair of members is compared in the methods that have both. The methods disagree on it if two put it in opposite orders, each by more than any stated margin, and it's otherwise too close to tell if one is within that margin. Signs are counted likewise. A percentage is null where the mean size is within the margin. Agreement between methods doesn't show that they're right.", "quantities": [{"quantity": "the whole precursor's adsorption energy on the full layer, in eV", "methods_and_checks": ["Plane-wave PAW DFT on slabs in the DFT code. Learned potentials proposed the structures, r²SCAN+rVV10 converged them, and any other method is a single point on those. Energies have no zero-point terms. Each member has the fastest of its searched reactions, by transition-state theory at 250 °C and 10 Pa, so the sort can change along the series. A product can fall back until its by-product leaves, or until a further step uses it up, which is assumed to take a second. An H atom that splits off an arriving molecule on a metal is assumed not to return. The layer is one packing in a small periodic cell, on an ideal slab, and a missing molecule repeats in every cell. A real layer has a range of gaps, and boundaries and dirt, and can spread aside to make room. A co-reactant can also change it, as by hydrolysing a silane's remaining ligands. So these numbers don't say whether a real film grows. No barrier in a layer has been checked against a measurement. Forty cases on layers were searched again, from another seed and with twice the effort. In r²SCAN+rVV10, 76 bound states moved by 0.06 eV on average (5% of the binding), and three were lower by 0.2 to 0.9 eV. 126 reactions' tops moved by 0.15 eV (13% of their mean distance from the gas's level): 12 were lower by 0.2 to 1.3 eV, and 14 higher by 0.2 to 1.0. So the fastest rate at 250 °C moved over a hundredfold on 17 of 75 faces. Both searches share their potentials and their rules for sites, and can miss the same path. These are calculated steps on ideal slabs, and no forecast of whether or where a film grows, even where the methods agree. A rule that we built on such steps called 22 of 50 published cases of selective deposition rightly (44%), where always saying “no selectivity” gets 25."], "members": [{"member": "amorphous HfO₂ with 6.7 OH per nm²", "r²SCAN+rVV10": -1.06, "rev-vdW-DF2": -0.94, "optB88-vdW": -1.44, "HSE06-D3(BJ)": -1.07, "ωB97M-V": -1.19}, {"member": "amorphous SiO₂ with 4.1 OH per nm²", "r²SCAN+rVV10": -1.66, "rev-vdW-DF2": -1.34, "optB88-vdW": -1.94, "HSE06-D3(BJ)": -1.44, "ωB97M-V": -1.86}, {"member": "amorphous Si₃N₄ with 4.3 NH₂ and 4.3 NH per nm²", "r²SCAN+rVV10": -1.13, "rev-vdW-DF2": -0.85, "optB88-vdW": -1.38, "HSE06-D3(BJ)": -0.95, "ωB97M-V": -1.29}, {"member": "bare Cu(111)", "r²SCAN+rVV10": -0.82, "rev-vdW-DF2": -0.67, "optB88-vdW": -1.07}, {"member": "bare W(110)", "r²SCAN+rVV10": -0.9, "rev-vdW-DF2": -0.75, "optB88-vdW": -1.16}], "agreement": {"margin": 0.1, "all methods": {"on_each_member's_sign": {"agree": 5, "disagree": 0}, "on_each_pair's_order": {"agree": 7, "disagree": 0, "too_close_to_tell": 3}}, "rev-vdW-DF2 against r²SCAN+rVV10": {"on_each_member's_sign": {"agree": 5, "disagree": 0}, "on_each_pair's_order": {"agree": 7, "disagree": 0, "too_close_to_tell": 3}, "mean_difference": 0.204, "mean_absolute_difference_as_percent_of_the_mean_size": 18.3, "mean_absolute_difference_in_changes_between_members_as_percent_of_their_mean_size": 27.7}, "optB88-vdW against r²SCAN+rVV10": {"on_each_member's_sign": {"agree": 5, "disagree": 0}, "on_each_pair's_order": {"agree": 8, "disagree": 0, "too_close_to_tell": 2}, "mean_difference": -0.284, "mean_absolute_difference_as_percent_of_the_mean_size": 25.5, "mean_absolute_difference_in_changes_between_members_as_percent_of_their_mean_size": 15.2}, "HSE06-D3(BJ) against r²SCAN+rVV10": {"on_each_member's_sign": {"agree": 3, "disagree": 0}, "on_each_pair's_order": {"agree": 2, "disagree": 0, "too_close_to_tell": 1}, "mean_difference": 0.13, "mean_absolute_difference_as_percent_of_the_mean_size": 10.6, "mean_absolute_difference_in_changes_between_members_as_percent_of_their_mean_size": 38.3}, "ωB97M-V against r²SCAN+rVV10": {"on_each_member's_sign": {"agree": 3, "disagree": 0}, "on_each_pair's_order": {"agree": 2, "disagree": 0, "too_close_to_tell": 1}, "mean_difference": -0.163, "mean_absolute_difference_as_percent_of_the_mean_size": 12.7, "mean_absolute_difference_in_changes_between_members_as_percent_of_their_mean_size": 11.7}}}, {"quantity": "the whole precursor's adsorption energy on the layer with one molecule missing, in eV", "methods_and_checks": ["Plane-wave PAW DFT on slabs in the DFT code. Learned potentials proposed the structures, r²SCAN+rVV10 converged them, and any other method is a single point on those. Energies have no zero-point terms. Each member has the fastest of its searched reactions, by transition-state theory at 250 °C and 10 Pa, so the sort can change along the series. A product can fall back until its by-product leaves, or until a further step uses it up, which is assumed to take a second. An H atom that splits off an arriving molecule on a metal is assumed not to return. The layer is one packing in a small periodic cell, on an ideal slab, and a missing molecule repeats in every cell. A real layer has a range of gaps, and boundaries and dirt, and can spread aside to make room. A co-reactant can also change it, as by hydrolysing a silane's remaining ligands. So these numbers don't say whether a real film grows. No barrier in a layer has been checked against a measurement. Forty cases on layers were searched again, from another seed and with twice the effort. In r²SCAN+rVV10, 76 bound states moved by 0.06 eV on average (5% of the binding), and three were lower by 0.2 to 0.9 eV. 126 reactions' tops moved by 0.15 eV (13% of their mean distance from the gas's level): 12 were lower by 0.2 to 1.3 eV, and 14 higher by 0.2 to 1.0. So the fastest rate at 250 °C moved over a hundredfold on 17 of 75 faces. Both searches share their potentials and their rules for sites, and can miss the same path. These are calculated steps on ideal slabs, and no forecast of whether or where a film grows, even where the methods agree. A rule that we built on such steps called 22 of 50 published cases of selective deposition rightly (44%), where always saying “no selectivity” gets 25."], "members": [{"member": "amorphous HfO₂ with 6.7 OH per nm²", "note": "The full layer's own pose binds less well without the missing molecule.", "r²SCAN+rVV10": -0.87, "rev-vdW-DF2": -0.78, "optB88-vdW": -1.24, "HSE06-D3(BJ)": -0.93, "ωB97M-V": -0.97}, {"member": "amorphous SiO₂ with 4.1 OH per nm²", "r²SCAN+rVV10": -1.73, "rev-vdW-DF2": -1.44, "optB88-vdW": -1.98, "HSE06-D3(BJ)": -1.58, "ωB97M-V": -1.9}, {"member": "amorphous Si₃N₄ with 4.3 NH₂ and 4.3 NH per nm²", "r²SCAN+rVV10": -1.4, "rev-vdW-DF2": -1.12, "optB88-vdW": -1.66, "HSE06-D3(BJ)": -1.29, "ωB97M-V": -1.51}, {"member": "bare Cu(111)", "r²SCAN+rVV10": -0.9, "rev-vdW-DF2": -0.72, "optB88-vdW": -1.13}, {"member": "bare W(110)", "r²SCAN+rVV10": -0.76, "rev-vdW-DF2": -0.64, "optB88-vdW": -1.02}], "agreement": {"margin": 0.1, "all methods": {"on_each_member's_sign": {"agree": 5, "disagree": 0}, "on_each_pair's_order": {"agree": 8, "disagree": 0, "too_close_to_tell": 2}}, "rev-vdW-DF2 against r²SCAN+rVV10": {"on_each_member's_sign": {"agree": 5, "disagree": 0}, "on_each_pair's_order": {"agree": 8, "disagree": 0, "too_close_to_tell": 2}, "mean_difference": 0.192, "mean_absolute_difference_as_percent_of_the_mean_size": 17.0, "mean_absolute_difference_in_changes_between_members_as_percent_of_their_mean_size": 22.7}, "optB88-vdW against r²SCAN+rVV10": {"on_each_member's_sign": {"agree": 5, "disagree": 0}, "on_each_pair's_order": {"agree": 9, "disagree": 0, "too_close_to_tell": 1}, "mean_difference": -0.274, "mean_absolute_difference_as_percent_of_the_mean_size": 24.2, "mean_absolute_difference_in_changes_between_members_as_percent_of_their_mean_size": 11.7}, "HSE06-D3(BJ) against r²SCAN+rVV10": {"on_each_member's_sign": {"agree": 3, "disagree": 0}, "on_each_pair's_order": {"agree": 3, "disagree": 0}, "mean_difference": 0.0667, "mean_absolute_difference_as_percent_of_the_mean_size": 8.0, "mean_absolute_difference_in_changes_between_members_as_percent_of_their_mean_size": 24.4}, "ωB97M-V against r²SCAN+rVV10": {"on_each_member's_sign": {"agree": 3, "disagree": 0}, "on_each_pair's_order": {"agree": 3, "disagree": 0}, "mean_difference": -0.127, "mean_absolute_difference_as_percent_of_the_mean_size": 9.5, "mean_absolute_difference_in_changes_between_members_as_percent_of_their_mean_size": 8.1}}}, {"quantity": "the energy of the fastest reaction's top on the layer with one molecule missing, from the reactants, in eV", "methods_and_checks": ["Plane-wave PAW DFT on slabs in the DFT code. Learned potentials proposed the structures, r²SCAN+rVV10 converged them, and any other method is a single point on those. Energies have no zero-point terms. Each member has the fastest of its searched reactions, by transition-state theory at 250 °C and 10 Pa, so the sort can change along the series. A product can fall back until its by-product leaves, or until a further step uses it up, which is assumed to take a second. An H atom that splits off an arriving molecule on a metal is assumed not to return. The layer is one packing in a small periodic cell, on an ideal slab, and a missing molecule repeats in every cell. A real layer has a range of gaps, and boundaries and dirt, and can spread aside to make room. A co-reactant can also change it, as by hydrolysing a silane's remaining ligands. So these numbers don't say whether a real film grows. No barrier in a layer has been checked against a measurement. Forty cases on layers were searched again, from another seed and with twice the effort. In r²SCAN+rVV10, 76 bound states moved by 0.06 eV on average (5% of the binding), and three were lower by 0.2 to 0.9 eV. 126 reactions' tops moved by 0.15 eV (13% of their mean distance from the gas's level): 12 were lower by 0.2 to 1.3 eV, and 14 higher by 0.2 to 1.0. So the fastest rate at 250 °C moved over a hundredfold on 17 of 75 faces. Both searches share their potentials and their rules for sites, and can miss the same path. These are calculated steps on ideal slabs, and no forecast of whether or where a film grows, even where the methods agree. A rule that we built on such steps called 22 of 50 published cases of selective deposition rightly (44%), where always saying “no selectivity” gets 25."], "members": [{"member": "amorphous HfO₂ with 6.7 OH per nm²", "note": "O–H* + Hf(OiPr)₄ → O–Hf(OiPr)₃* + iPrOH. Its top is a constrained structure, and no saddle. Somewhere on its path other bonds changed too, or an inhibitor was pushed up.", "r²SCAN+rVV10": -0.59, "rev-vdW-DF2": -0.28, "optB88-vdW": -0.86, "HSE06-D3(BJ)": -0.44, "ωB97M-V": -0.81}, {"member": "amorphous SiO₂ with 4.1 OH per nm²", "note": "O–H* + Hf(OiPr)₄ → O–Hf(OiPr)₃* + iPrOH.", "r²SCAN+rVV10": -1.03, "rev-vdW-DF2": -0.84, "optB88-vdW": -1.39, "HSE06-D3(BJ)": -1.01, "ωB97M-V": -1.07}, {"member": "amorphous Si₃N₄ with 4.3 NH₂ and 4.3 NH per nm²", "note": "N–H* + Hf(OiPr)₄ → N–Hf(OiPr)₃* + iPrOH.", "r²SCAN+rVV10": -0.29, "rev-vdW-DF2": 0.06, "optB88-vdW": -0.52, "HSE06-D3(BJ)": -0.07, "ωB97M-V": -0.47}, {"member": "bare Cu(111)", "note": "Hf(OiPr)₄ → C₁₂H₂₇HfO₄* + H*, by C–H scission. Somewhere on its path inhibitors have moved across the face, with no barrier calculated for that.", "r²SCAN+rVV10": -0.22, "rev-vdW-DF2": 0.31, "optB88-vdW": -0.2}, {"member": "bare W(110)", "note": "Hf(OiPr)₄ → C₁₂H₂₇HfO₄* + H*, by C–H scission.", "r²SCAN+rVV10": 1.62, "rev-vdW-DF2": 2.02, "optB88-vdW": 1.69}], "agreement": {"margin": 0.1, "all methods": {"on_each_member's_sign": {"agree": 3, "disagree": 1, "too_close_to_tell": 1}, "on_each_pair's_order": {"agree": 9, "disagree": 0, "too_close_to_tell": 1}}, "rev-vdW-DF2 against r²SCAN+rVV10": {"on_each_member's_sign": {"agree": 3, "disagree": 1, "too_close_to_tell": 1}, "on_each_pair's_order": {"agree": 9, "disagree": 0, "too_close_to_tell": 1}, "mean_difference": 0.356, "mean_absolute_difference_as_percent_of_the_mean_size": 47.5, "mean_absolute_difference_in_changes_between_members_as_percent_of_their_mean_size": 13.6}, "optB88-vdW against r²SCAN+rVV10": {"on_each_member's_sign": {"agree": 5, "disagree": 0}, "on_each_pair's_order": {"agree": 9, "disagree": 0, "too_close_to_tell": 1}, "mean_difference": -0.154, "mean_absolute_difference_as_percent_of_the_mean_size": 25.3, "mean_absolute_difference_in_changes_between_members_as_percent_of_their_mean_size": 20.3}, "HSE06-D3(BJ) against r²SCAN+rVV10": {"on_each_member's_sign": {"agree": 2, "disagree": 0, "too_close_to_tell": 1}, "on_each_pair's_order": {"agree": 3, "disagree": 0}, "mean_difference": 0.13, "mean_absolute_difference_as_percent_of_the_mean_size": 20.4, "mean_absolute_difference_in_changes_between_members_as_percent_of_their_mean_size": 27.0}, "ωB97M-V against r²SCAN+rVV10": {"on_each_member's_sign": {"agree": 3, "disagree": 0}, "on_each_pair's_order": {"agree": 3, "disagree": 0}, "mean_difference": -0.147, "mean_absolute_difference_as_percent_of_the_mean_size": 23.0, "mean_absolute_difference_in_changes_between_members_as_percent_of_their_mean_size": 24.3}}}, {"quantity": "the energy of the fastest reaction's top on the full layer, from the reactants, in eV", "methods_and_checks": ["Plane-wave PAW DFT on slabs in the DFT code. Learned potentials proposed the structures, r²SCAN+rVV10 converged them, and any other method is a single point on those. Energies have no zero-point terms. Each member has the fastest of its searched reactions, by transition-state theory at 250 °C and 10 Pa, so the sort can change along the series. A product can fall back until its by-product leaves, or until a further step uses it up, which is assumed to take a second. An H atom that splits off an arriving molecule on a metal is assumed not to return. The layer is one packing in a small periodic cell, on an ideal slab, and a missing molecule repeats in every cell. A real layer has a range of gaps, and boundaries and dirt, and can spread aside to make room. A co-reactant can also change it, as by hydrolysing a silane's remaining ligands. So these numbers don't say whether a real film grows. No barrier in a layer has been checked against a measurement. Forty cases on layers were searched again, from another seed and with twice the effort. In r²SCAN+rVV10, 76 bound states moved by 0.06 eV on average (5% of the binding), and three were lower by 0.2 to 0.9 eV. 126 reactions' tops moved by 0.15 eV (13% of their mean distance from the gas's level): 12 were lower by 0.2 to 1.3 eV, and 14 higher by 0.2 to 1.0. So the fastest rate at 250 °C moved over a hundredfold on 17 of 75 faces. Both searches share their potentials and their rules for sites, and can miss the same path. These are calculated steps on ideal slabs, and no forecast of whether or where a film grows, even where the methods agree. A rule that we built on such steps called 22 of 50 published cases of selective deposition rightly (44%), where always saying “no selectivity” gets 25."], "members": [{"member": "amorphous SiO₂ with 4.1 OH per nm²", "note": "[C₂H₃O₂]* + Hf(OiPr)₄ → OiPr* + [C₂H₃O₂]Hf(OiPr)₃, where the inhibitor's group is in square brackets.", "r²SCAN+rVV10": -0.89, "rev-vdW-DF2": -0.54, "optB88-vdW": -1.17, "HSE06-D3(BJ)": -0.61, "ωB97M-V": -1.12}, {"member": "amorphous Si₃N₄ with 4.3 NH₂ and 4.3 NH per nm²", "note": "N–H* + Hf(OiPr)₄ → N–Hf(OiPr)₃* + iPrOH.", "r²SCAN+rVV10": 0.48, "rev-vdW-DF2": 0.88, "optB88-vdW": 0.28, "HSE06-D3(BJ)": 0.81, "ωB97M-V": 0.35}, {"member": "bare Cu(111)", "note": "Hf(OiPr)₄ → C₁₂H₂₇HfO₄* + H*, by C–H scission. Its product has a HfC₁₂H₂₇O₄ with no bond to the face or the layer. Whether that would stay wasn't calculated. Somewhere on its path inhibitors have moved across the face, with no barrier calculated for that.", "r²SCAN+rVV10": 1.93, "rev-vdW-DF2": 2.32, "optB88-vdW": 1.9}, {"member": "bare W(110)", "note": "Hf(OiPr)₄ → C₁₂H₂₇HfO₄* + H*, by C–H scission. Its top is a constrained structure, and no saddle. Somewhere on its path inhibitors have moved across the face, with no barrier calculated for that.", "r²SCAN+rVV10": 3.34, "rev-vdW-DF2": 3.76, "optB88-vdW": 3.4}], "agreement": {"margin": 0.1, "all methods": {"on_each_member's_sign": {"agree": 4, "disagree": 0}, "on_each_pair's_order": {"agree": 6, "disagree": 0}}, "rev-vdW-DF2 against r²SCAN+rVV10": {"on_each_member's_sign": {"agree": 4, "disagree": 0}, "on_each_pair's_order": {"agree": 6, "disagree": 0}, "mean_difference": 0.39, "mean_absolute_difference_as_percent_of_the_mean_size": 23.5, "mean_absolute_difference_in_changes_between_members_as_percent_of_their_mean_size": 1.6}, "optB88-vdW against r²SCAN+rVV10": {"on_each_member's_sign": {"agree": 4, "disagree": 0}, "on_each_pair's_order": {"agree": 6, "disagree": 0}, "mean_difference": -0.112, "mean_absolute_difference_as_percent_of_the_mean_size": 8.6, "mean_absolute_difference_in_changes_between_members_as_percent_of_their_mean_size": 8.4}, "HSE06-D3(BJ) against r²SCAN+rVV10": {"on_each_member's_sign": {"agree": 2, "disagree": 0}, "on_each_pair's_order": {"agree": 1, "disagree": 0}, "mean_difference": 0.305, "mean_absolute_difference_as_percent_of_the_mean_size": 44.5, "mean_absolute_difference_in_changes_between_members_as_percent_of_their_mean_size": 3.6}, "ωB97M-V against r²SCAN+rVV10": {"on_each_member's_sign": {"agree": 2, "disagree": 0}, "on_each_pair's_order": {"agree": 1, "disagree": 0}, "mean_difference": -0.18, "mean_absolute_difference_as_percent_of_the_mean_size": 26.3, "mean_absolute_difference_in_changes_between_members_as_percent_of_their_mean_size": 7.3}}}]}